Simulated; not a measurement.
{"series": "Paramagnetic pairs with a vacancy of O in rutile TiO₂, at the charge 0", "what_changes": "its partner (a small v is a vacancy)", "about": "These values are gathered from the members' own records, and the series may have further members that aren't given here. A pair of members is compared in the methods that have both. The methods disagree on it if two put it in opposite orders, each by more than any stated margin, and it's otherwise too close to tell if one is within that margin. Signs are counted likewise. A percentage is null where the mean size is within the margin. Agreement between methods doesn't show that they're right.", "quantities": [{"quantity": "the principal hyperfine coupling of ¹⁷O, for the shell and along the axis where it's largest in HSE06, in MHz", "methods_and_checks": ["These are calculated by DFT in VASP, in HSE06, a dielectric-dependent PBE0, r²SCAN and PBEsol, all at HSE06's static structure, with no spin–orbit coupling. Even in the hybrids, a small isotropic part can be off by tens of per cent or more for that reason, as each record's tests on radicals show. Each cell has one k-point. For the same spin density a coupling goes as 1/S. Against measured couplings, HSE06's median error in size was 7% for nuclei other than transition-metal guests' own, which passed our check, and 39% for those, which missed it: d³ and d⁵ ions were too small, and the d⁷ and d⁸ ions of Co, Ni and Cu too large."], "members": [{"member": "Al_Ti, S = 1/2", "note": "the PAW file's error in its metal's a is large", "HSE06": 14.6, "DD-PBE0": 13.1, "r²SCAN": 9.71, "PBEsol": 8.13}, {"member": "Ga_Ti, S = 1/2", "note": "the PAW file's error in its metal's a is large", "HSE06": 10.9, "DD-PBE0": 9.42, "r²SCAN": 6.89, "PBEsol": 6.45}], "agreement": {"margin": 1.0, "all methods": {"on_each_member's_sign": {"agree": 2, "disagree": 0}, "on_each_pair's_order": {"agree": 1, "disagree": 0}}, "DD-PBE0 against HSE06": {"on_each_member's_sign": {"agree": 2, "disagree": 0}, "on_each_pair's_order": {"agree": 1, "disagree": 0}, "mean_difference": -1.49, "mean_absolute_difference_as_percent_of_the_mean_size": 11.7, "mean_absolute_difference_in_changes_between_members_as_percent_of_their_mean_size": 0.5}, "r²SCAN against HSE06": {"on_each_member's_sign": {"agree": 2, "disagree": 0}, "on_each_pair's_order": {"agree": 1, "disagree": 0}, "mean_difference": -4.45, "mean_absolute_difference_as_percent_of_the_mean_size": 34.9, "mean_absolute_difference_in_changes_between_members_as_percent_of_their_mean_size": 23.8}, "PBEsol against HSE06": {"on_each_member's_sign": {"agree": 2, "disagree": 0}, "on_each_pair's_order": {"agree": 1, "disagree": 0}, "mean_difference": -5.46, "mean_absolute_difference_as_percent_of_the_mean_size": 42.8, "mean_absolute_difference_in_changes_between_members_as_percent_of_their_mean_size": 54.6}}}, {"quantity": "the principal hyperfine coupling of ⁴⁷Ti, for the shell and along the axis where it's largest in HSE06, in MHz", "methods_and_checks": ["These are calculated by DFT in VASP, in HSE06, a dielectric-dependent PBE0, r²SCAN and PBEsol, all at HSE06's static structure, with no spin–orbit coupling. Even in the hybrids, a small isotropic part can be off by tens of per cent or more for that reason, as each record's tests on radicals show. Each cell has one k-point. For the same spin density a coupling goes as 1/S. Against measured couplings, HSE06's median error in size was 7% for nuclei other than transition-metal guests' own, which passed our check, and 39% for those, which missed it: d³ and d⁵ ions were too small, and the d⁷ and d⁸ ions of Co, Ni and Cu too large."], "members": [{"member": "Al_Ti, S = 1/2", "note": "the PAW file's error in its metal's a is large", "HSE06": 57.9, "DD-PBE0": 46.3, "r²SCAN": 28.8, "PBEsol": 28.1}, {"member": "Ga_Ti, S = 1/2", "note": "the PAW file's error in its metal's a is large", "HSE06": 52.6, "DD-PBE0": 40.4, "r²SCAN": 24.3, "PBEsol": 24.6}], "agreement": {"margin": 1.0, "all methods": {"on_each_member's_sign": {"agree": 2, "disagree": 0}, "on_each_pair's_order": {"agree": 1, "disagree": 0}}, "DD-PBE0 against HSE06": {"on_each_member's_sign": {"agree": 2, "disagree": 0}, "on_each_pair's_order": {"agree": 1, "disagree": 0}, "mean_difference": -11.9, "mean_absolute_difference_as_percent_of_the_mean_size": 21.5, "mean_absolute_difference_in_changes_between_members_as_percent_of_their_mean_size": 11.3}, "r²SCAN against HSE06": {"on_each_member's_sign": {"agree": 2, "disagree": 0}, "on_each_pair's_order": {"agree": 1, "disagree": 0}, "mean_difference": -28.7, "mean_absolute_difference_as_percent_of_the_mean_size": 51.9, "mean_absolute_difference_in_changes_between_members_as_percent_of_their_mean_size": 15.1}, "PBEsol against HSE06": {"on_each_member's_sign": {"agree": 2, "disagree": 0}, "on_each_pair's_order": {"agree": 1, "disagree": 0}, "mean_difference": -28.9, "mean_absolute_difference_as_percent_of_the_mean_size": 52.3, "mean_absolute_difference_in_changes_between_members_as_percent_of_their_mean_size": 34.0}}}]}